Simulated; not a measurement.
{"material": "amorphous Si₆₈Y₁₉La₁₃ oxynitride with 29% N", "family": "silicate, aluminate and oxynitride glasses", "design": {"Al": 0, "Mg": 0, "Sr": 0, "La": 13, "Y": 19, "Sc": 0, "Ta": 0, "Ti": 0, "nitrogen": 29}, "nominal_atomic_percent": {"Si": 26.08, "Y": 7.29, "La": 4.99, "O": 43.77, "N": 17.88}, "method": "One small cell of this glass, which a learned potential quenched from the melt. r²SCAN in the DFT code relaxed the atoms without spin, in a cell whose volume the potential had set, and HSE06 was run on the result. A gap lies between a cell's highest filled and lowest empty levels at Γ, so tail and defect states count. The formation energy is from the elements' crystals and O₂ and N₂ molecules, with no correction. The quench is many orders of magnitude faster than any real melt's, and the glass has no hydrogen or pores, so a deposited film may be denser or lighter. This composition may crystallise, unmix or lose nitrogen when it is really melted.", "check_against_measurements": "None of these values has been checked against measurements.", "atoms_in_the_cell": {"La": 4, "N": 14, "O": 34, "Si": 20, "Y": 6}, "shows_crystalline_order": false, "formation_energy_ev_per_atom": -2.6, "r2scan_gap_ev": 3.144, "hse06_gap_ev": 4.195, "relaxation": {"converged": true, "steps": 7, "energy_change_ev": -0.109, "largest_force_left_ev_per_angstrom": 0.032}, "structure_from_the_learned_potential": {"cubic_cell_side_angstrom": 10.171, "positions_angstrom": {"La": [[10.154, 2.501, 2.949], [8.115, 4.263, 7.649], [7.655, 7.274, 5.311], [6.011, 0.682, 3.52]], "N": [[7.305, 2.334, 9.897], [5.739, 4.407, 6.423], [1.745, 9.351, 9.905], [2.36, 8.88, 5.274], [4.513, 2.941, 9.217], [8.166, 3.844, 2.026], [9.584, 8.768, 5.396], [5.82, 4.406, 3.476], [1.85, 0.978, 3.539], [1.692, 3.345, 5.024], [7.765, 6.617, 2.837], [0.807, 6.702, 10.126], [9.938, 2.859, 7.141], [5.398, 0.375, 0.084]], "O": [[8.723, 1.046, 4.072], [5.312, 2.491, 1.667], [3.429, 5.512, 5.23], [3.326, 3.261, 3.096], [1.999, 4.338, 9.547], [4.213, 4.922, 1.287], [8.474, 0.664, 6.781], [4.53, 8.211, 9.168], [0.929, 0.376, 6.788], [9.438, 4.254, 9.779], [5.443, 7.44, 1.349], [5.342, 7.138, 5.941], [7.977, 6.683, 7.736], [0.712, 4.764, 1.723], [3.996, 6.012, 7.773], [4.878, 10.144, 7.512], [7.073, 9.466, 5.03], [6.951, 4.875, 9.766], [9.949, 0.975, 9.018], [1.333, 8.053, 7.537], [1.24, 5.053, 6.705], [1.921, 8.467, 2.567], [2.099, 1.834, 10.132], [6.521, 2.266, 5.308], [3.992, 1.675, 5.083], [7.369, 9.243, 1.965], [10.08, 0.831, 1.226], [4.073, 9.636, 3.14], [2.526, 2.756, 7.583], [7.902, 4.611, 4.713], [7.028, 9.055, 8.69], [9.445, 8.608, 8.996], [7.796, 7.307, 0.248], [0.946, 5.98, 4.192]], "Si": [[4.621, 3.852, 2.368], [8.562, 10.143, 5.27], [9.864, 1.225, 7.407], [8.065, 7.773, 8.9], [5.596, 2.086, 0.062], [0.918, 9.013, 6.135], [0.709, 5.025, 0.121], [0.867, 8.087, 9.183], [5.452, 9.549, 8.917], [7.021, 7.66, 1.685], [4.649, 5.692, 6.324], [2.749, 2.21, 4.223], [1.852, 5.117, 5.15], [7.448, 4.95, 3.031], [0.977, 0.645, 10.156], [1.257, 3.399, 6.703], [2.48, 9.559, 3.721], [2.827, 2.985, 9.23], [7.939, 3.81, 0.378], [6.399, 3.829, 4.975]], "Y": [[8.132, 0.278, 0.196], [4.824, 2.135, 6.973], [0.389, 6.881, 2.374], [3.667, 8.913, 1.077], [3.649, 8.242, 6.985], [4.992, 5.841, 9.775]]}}, "structure_relaxed_by_dft": {"cubic_cell_side_angstrom": 10.171, "positions_angstrom": {"La": [[10.158, 2.475, 2.981], [8.183, 4.307, 7.622], [7.617, 7.284, 5.288], [6.018, 0.725, 3.499]], "N": [[7.307, 2.327, 9.904], [5.745, 4.442, 6.437], [1.737, 9.345, 9.907], [2.336, 8.856, 5.266], [4.511, 2.898, 9.22], [8.158, 3.821, 2.016], [9.549, 8.776, 5.409], [5.82, 4.416, 3.466], [1.825, 0.968, 3.578], [1.72, 3.353, 5.023], [7.79, 6.61, 2.83], [0.807, 6.687, 10.099], [9.952, 2.846, 7.12], [5.438, 0.356, 0.125]], "O": [[8.692, 1.047, 4.092], [5.347, 2.513, 1.665], [3.422, 5.529, 5.243], [3.335, 3.227, 3.07], [1.989, 4.311, 9.522], [4.197, 4.921, 1.269], [8.457, 0.673, 6.804], [4.543, 8.207, 9.188], [0.908, 0.364, 6.779], [9.436, 4.249, 9.771], [5.448, 7.426, 1.383], [5.306, 7.161, 5.925], [8.024, 6.69, 7.716], [0.729, 4.767, 1.712], [3.972, 6.046, 7.776], [4.886, 10.149, 7.542], [7.018, 9.493, 5.06], [6.942, 4.862, 9.738], [9.937, 0.982, 9.021], [1.315, 8.046, 7.527], [1.225, 5.048, 6.701], [1.924, 8.489, 2.559], [2.086, 1.824, 10.136], [6.539, 2.301, 5.324], [4.015, 1.681, 5.074], [7.395, 9.222, 1.961], [10.078, 0.809, 1.229], [4.07, 9.671, 3.151], [2.549, 2.747, 7.568], [7.899, 4.624, 4.703], [7.029, 9.046, 8.679], [9.442, 8.619, 9.013], [7.765, 7.28, 0.224], [0.929, 5.98, 4.211]], "Si": [[4.623, 3.859, 2.355], [8.522, 10.145, 5.291], [9.861, 1.214, 7.408], [8.07, 7.772, 8.894], [5.6, 2.072, 0.075], [0.9, 9.0, 6.133], [0.723, 5.013, 0.116], [0.866, 8.087, 9.172], [5.459, 9.542, 8.941], [7.03, 7.648, 1.681], [4.636, 5.713, 6.339], [2.756, 2.205, 4.217], [1.855, 5.121, 5.153], [7.461, 4.941, 3.023], [0.967, 0.639, 10.152], [1.275, 3.395, 6.698], [2.472, 9.561, 3.726], [2.828, 2.958, 9.225], [7.943, 3.816, 0.367], [6.386, 3.863, 4.98]], "Y": [[8.139, 0.268, 0.195], [4.856, 2.149, 6.958], [0.407, 6.878, 2.38], [3.67, 8.89, 1.108], [3.649, 8.272, 6.98], [5.009, 5.855, 9.768]]}}, "run_times": ["a learned potential's quench at 7 K/ps in LAMMPS, 4 melts to a run, 4 runs (399 to 401 atoms): 3,395 to 3,739 s each on 4 vCPUs (AMD EPYC).", "a learned potential's quench of 6 small cells in LAMMPS (78 atoms): 186 s on 4 vCPUs (AMD EPYC).", "r²SCAN relaxation, 6 runs (78 to 81 atoms): 37 to 73 s each on 16 vCPUs (Intel Xeon).", "r²SCAN single point, 6 runs (78 to 81 atoms): 7 to 15 s each on 16 vCPUs (Intel Xeon).", "HSE06 single point, 6 runs (78 to 81 atoms): 17 to 47 s each on 16 vCPUs (Intel Xeon)."]}